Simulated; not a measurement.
{"formula": "LaNi2Au3", "space_group": "Imm2", "property": "orbital make-up of the electronic states", "method": {"name": "r²SCAN, with Löwdin's projections of the states", "program": "our DFT code", "known_error": "In our tests on 61 crystals, our DFT code and VASP agreed within 0.05 eV on a centre and 1 point on a share nine times in ten, but another choice of orbitals often changes a share by 10 to 60% of itself, and typically moves a centre by 0.1 eV, or by 0.3 for an early metal's d and 0.7 for a metal's p."}, "notes": ["Our DFT code projects the states on free atoms' orbitals, made orthogonal by Löwdin's method, and our own script averages over energy, so counts and shares are approximate.", "A shell's centre is the mean energy of the middle 80% of its filled states, over all its element's atoms, and its marks are the means around their 10% and 90% points. Its count includes its share of the bonds, so a formally empty shell has one too.", "Energies are from the Fermi level, and states are counted down to −12 eV, or −17 for La 5d. A shell may have gaps between its marks, so its centre is a mean and needn't be a level. Weight in a distant band can pull a mark far out, and the centre too.", "Densities of states are of both spins, and are converged to about 5%, except beside narrow peaks and in dips. Those at the Fermi level are averaged over about 0.1 eV, so beside a steep edge they take in its tail.", "The rest of the states lies in shells that aren't named, such as most elements' outer s, or in no orbital, as between the atoms. Most metals' empty p shells aren't projected on, so their neighbours' counts and shares take in part of that weight.", "The d shell of La is wide enough to take in part of the neighbours' states, so its weight in the filled states and at the Fermi level can be too high.", "The f shell of La is empty in the free atom, so its count is mixed in from other states, and its weight in the filled states and at the Fermi level depends much on the projection.", "These states are calculated without spin–orbit coupling, which would split Au 5d."], "structure": {"cell": {"a": 5.487, "b": 5.29, "c": 7.249}, "sites": [["La", "2a", 0, 0, 0], ["Ni", "4d", 0, 0.2551, 0.3721], ["Au", "2b", 0, 0.5, 0.7277], ["Au", "4c", 0.2489, 0, 0.6145]], "relaxed_in": "r²SCAN", "starting_structure": "a guess, made by putting other elements into a structure that a learned potential had relaxed, and scaling its cell"}, "values": {"filled_shells": {"La 5d": {"electrons_per_atom": 2.5, "centre_eV": -3.24, "lower_mark_eV": -6.3, "upper_mark_eV": -0.8}, "La 4f": {"electrons_per_atom": 0.2, "centre_eV": -2.34, "lower_mark_eV": -5.5, "upper_mark_eV": -0.5}, "Ni 3d": {"electrons_per_atom": 8.9, "centre_eV": -1.17, "lower_mark_eV": -2.7, "upper_mark_eV": -0.6}, "Au 5d": {"electrons_per_atom": 9.6, "centre_eV": -4.8, "lower_mark_eV": -6.3, "upper_mark_eV": -3.0}}, "states_at_the_fermi_level_per_eV_per_atom": 0.25, "mean_states_per_eV_per_atom_in_ranges_from_the_fermi_level": {"−1.5 to 0 eV": 1.79, "−0.3 to 0 eV": 0.36, "0 to 0.3 eV": 0.24, "0 to 1.5 eV": 0.43}, "shares_at_the_fermi_level_percent": {"Ni 3d": 52, "La 5d": 9, "Au 5d": 8, "La 4f": 2, "the rest": 28}, "states_at_the_fermi_level_per_eV_per_atom_of_its_element": {"La 5d": 0.14, "La 4f": 0.036, "Ni 3d": 0.39, "Au 5d": 0.041}}, "ground_state": {"method": "r²SCAN", "program": "our DFT code", "energy_above_hull_meV_per_atom": 93, "magnetic_order": "none"}, "notes_on_the_results": {"notes": ["Within 1.5 eV of the Fermi level the density of states, per eV and atom and averaged over about 0.1 eV, is highest (3.68) at −1.00 eV. It stays above half of that from −1.43 to −0.58 eV. Within 1.5 eV of the Fermi level it is lowest (0.18) at the upper end of that range."]}, "run_times": {"this_property": ["Our DFT code, r²SCAN single point with density of states (6 atoms, 9×9×9 k-mesh, 17×17×17 k-mesh for the density of states): 37 s on 16 vCPUs (AMD EPYC)."]}}